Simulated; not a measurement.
{"property": "nucleation of a metal on a surface: a small cluster, flat against heaped", "metal": "Sb", "atoms": 2, "substrate": "bare TiN(100)", "series": ["Sb clusters on bare TiN(100), by the number of atoms", "Clusters of 2 atoms on bare TiN(100), by the metal", "Clusters of 2 Sb atoms, by the substrate"], "slab": "The slab was cut from the bulk crystal, with 4 atomic layers. The lowest 2 are held at the bulk's places. Its cell has 104 atoms. ", "method": "Plane-wave PAW DFT, with a dipole correction, a 3×3 k-mesh and 0.15 eV of Gaussian smearing, from which the energies are extrapolated to none. r²SCAN+rVV10 (cutoff 510 eV) chose the structures. RPBE (510 eV) and PBEsol (510 eV) relaxed those again wherever they give a value, with no wider search. All are on r²SCAN+rVV10's lattice. In the DFT code each final energy had a search for lower electronic states with collinear spins, which doesn't try every magnetic order. There is no spin–orbit, zero-point or thermal term, and no vibrations were calculated. The free atom is in each method's lowest state, which needn't be the real atom's.", "search": "The learned potentials PET-MAD-S v1.6.0 and PET-OMat-S v1.0.0 (with D3) and a third one relaxed 350 random, grown and altered starts, and any that split or came within 4.3 Å of its periodic image was dropped. r²SCAN+rVV10 at 450 eV on a 2×2 k-mesh shifted off Γ began to relax 9 of their low structures, and went on with 5, of which 1 had the full settings. A potential also chose some of the relaxations' steps, but every structure here ends on DFT's own forces (at most 0.06 eV/Å, or 0.08 in the other relaxed methods).", "definitions": "A cluster is heaped if an atom sits on top of others, or stands over 1.2 Å above one and clearly further from the slab, so an upright one counts. Any other is called flat, and can be tilted, puckered or even three-dimensional. Either may be a saddle. One under which a bond of the slab has parted counts apart, as reacted. Reactions, alloying and defects weren't searched for. But for their difference, the energies are of the lower of flat and heaped, and a positive binding is a gain.", "known_errors": "This method missed our own marks against measurements. In r²SCAN+rVV10, dimers' binding on metals had a median error of 47% (0.09 eV; always guessing the measured median gives 34%), too strong in 6 of 14, with the right sign in 10 of 11 changes over 0.1 eV. Lone atoms' binding, nearly all on metals, had a median error of 26% (0.53 eV; always guessing the measured median gives 15%), too strong in 21 of 26, with the right sign in 48 of 62 changes over 0.1 eV. Whether the flat cluster of six is the lower gave the observed wetting in 50 of 59 pairs, and wrongly said 'wets' in 9 and 'does not wet' in 0, while guessing that metals alone are wetted gets 50. No nitride, silica or passivated face was among these. A search of twice the effort from another seed, on 25 random pairs of this sort, ended over 0.1 eV lower for 8 of 129 structures and as much higher for 1 (by at most 1.2 eV, or 11% of that one's binding against free atoms). It found 6 forms that the first hadn't, and missed 3. With a denser mesh (and a metal one layer thicker) or a wider sheet, the binding per atom of 12 clusters of four against free atoms moved by at most 0.09 eV (2%). Heaped less flat moved by at most 0.11 eV (10% of its mean size), but for one case whose new search missed the lowest heap, by 2.0 eV.", "energies_eV": {"binding per atom, against lone adatoms": {"r²SCAN+rVV10": -0.14, "RPBE": 0.06, "PBEsol": -0.15}, "binding of the last atom, against a lone adatom": {"r²SCAN+rVV10": -0.28, "RPBE": 0.12, "PBEsol": -0.31}, "binding per atom, against free atoms": {"r²SCAN+rVV10": 2.54, "RPBE": 1.92, "PBEsol": 2.65}}, "agreement_on_the_sign": {"binding per atom, against lone adatoms": "the methods disagree"}, "forms_not_found": {"heaped": "Of the heaped structures that r²SCAN+rVV10 followed, 1 became flat."}, "structures_in_r²SCAN+rVV10": {"surface_cell_ang": [[10.77, 0.0], [0.0, 10.77]], "flat": {"shape": "a line", "raised_atoms": 0, "distances_between_neighbours_ang": [2.69], "each_atom's_nearest_in_the_slab_ang": ["N 2.91, Ti 2.95, Ti 3.01, N 3.27", "N 2.91, Ti 2.96, Ti 3.01, N 3.27"], "heights_over_the_clean_slab's_highest_atom_but_H_ang": [2.55, 2.55], "largest_move_of_a_slab_atom_but_H_ang": 0.17, "bader_charge_e": -0.75, "atoms'_Hirshfeld_moments_muB": [0.0, 0.0], "moment_of_the_cell_muB": 0.0, "work_function_eV": 4.1, "binding_within_the_cluster_lifted_off_and_frozen_eV": 2.58, "binding_of_that_frozen_cluster_to_the_slab_eV": 2.5, "distance_to_its_periodic_image_ang": 8.1, "atoms_from_its_middle_ang": ["Sb -1.32 -0.26 0.00", "Sb 1.32 0.26 0.00"], "nearest_slab_atoms_ang": ["N 2.30 -0.48 -2.63", "N -1.94 -1.33 -2.63", "Ti -2.30 0.80 -2.58", "Ti 1.82 1.62 -2.58", "Ti 0.17 -0.86 -2.54", "N -0.24 1.23 -2.70"]}}, "lone_adatom": {"binding_against_the_free_atom_eV": {"r²SCAN+rVV10": 2.68, "RPBE": 1.85, "PBEsol": 2.81}, "in_r²SCAN+rVV10": {"each_atom's_nearest_in_the_slab_ang": ["N 2.14"], "heights_over_the_clean_slab's_highest_atom_but_H_ang": [2.01], "largest_move_of_a_slab_atom_but_H_ang": 0.12, "bader_charge_e": -0.28, "atoms'_Hirshfeld_moments_muB": [0.0], "moment_of_the_cell_muB": 0.0, "work_function_eV": 3.33}}, "free_atom's_unpaired_electrons": {"r²SCAN+rVV10": 3.0, "RPBE": 3.0, "PBEsol": 3.0}, "clean_slab_in_r²SCAN+rVV10": {"work_function_eV": 2.77}, "run_times": ["relaxations with a learned potential, and not DFT, 4 runs (105 to 106 atoms): 1 to 11 s each on one shared H100.", "search for a cluster's structures on the learned potential PET-MAD-S v1.6.0, 2 runs (105 to 106 atoms): 174 to 429 s each on 8 vCPUs (Intel Xeon).", "search for a cluster's structures on the learned potential PET-OMat-S v1.0.0, 2 runs (105 to 106 atoms): 125 to 262 s each on 8 vCPUs (Intel Xeon).", "r²SCAN+rVV10 points of a first look at a cluster, in the DFT code, 4 runs (105 to 106 atoms): 75 to 179 s each on 8 vCPUs (AMD EPYC, Intel Xeon).", "r²SCAN+rVV10 points of a first look at a cluster (first steps chosen on PET-MAD-S v1.6.0, corrected to them), in the DFT code, 4 runs (105 to 106 atoms): 107 to 287 s each on 8 vCPUs (AMD EPYC, AMD EPYC 9755, Intel Xeon).", "r²SCAN+rVV10 points of a first look at a cluster (first steps chosen on PET-OMat-S v1.0.0, corrected to them), in the DFT code, 5 runs (105 to 106 atoms): 75 to 259 s each on 8 vCPUs (AMD EPYC, Intel Xeon).", "r²SCAN+rVV10 points that relax a cluster (first steps chosen on PET-OMat-S v1.0.0, corrected to them), in the DFT code, 2 runs (106 atoms): 236 to 349 s each on 8 vCPUs (AMD EPYC 9755, Intel Xeon).", "r²SCAN+rVV10 points that relax a cluster (first steps chosen on PET-MAD-S v1.6.0, corrected to them), in the DFT code (106 atoms): 689 s on 8 vCPUs (Intel Xeon).", "r²SCAN+rVV10 points that relax a cluster, with the search for lower states (first steps chosen on PET-OMat-S v1.0.0, corrected to them), in the DFT code, 2 runs (105 to 106 atoms): 624 to 1,469 s each on 32 vCPUs (AMD EPYC 9755, Intel Xeon).", "RPBE points that relax a cluster, with the search for lower states (first steps chosen on PET-OMat-S v1.0.0, corrected to them), in the DFT code, 2 runs (105 to 106 atoms): 416 to 794 s each on 32 vCPUs (AMD EPYC, AMD EPYC 9755).", "PBEsol points that relax a cluster, with the search for lower states (first steps chosen on PET-OMat-S v1.0.0, corrected to them), in the DFT code, 2 runs (105 to 106 atoms): 293 to 577 s each on 32 vCPUs (AMD EPYC 9755, Intel Xeon).", "r²SCAN+rVV10 single points of a cluster lifted off its slab, with the search for lower states, in the DFT code (2 atoms): 108 s on 8 vCPUs (Intel Xeon).", "r²SCAN+rVV10 relaxation of a clean slab (104 atoms): 848 s on 16 vCPUs (AMD EPYC).", "test of whether clusters break a slab's bonds, on the learned potential PET-MAD-S v1.6.0 (108 atoms): 143 s on 4 vCPUs (AMD EPYC).", "test of whether clusters break a slab's bonds, on the learned potential PET-OMat-S v1.0.0 (108 atoms): 168 s on 4 vCPUs (AMD EPYC).", "drawing of a cluster's random starts, 14 runs (105 to 110 atoms): 1 to 6 s each on 4 vCPUs (AMD EPYC, Intel Xeon).", "RPBE relaxation of a clean slab, 2 runs (104 atoms): 47 to 375 s each on 16 vCPUs (AMD EPYC).", "PBEsol relaxation of a clean slab, 2 runs (104 atoms): 39 to 333 s each on 16 vCPUs (AMD EPYC).", "r²SCAN+rVV10 single point of a clean slab, with the search for lower states, in the DFT code (104 atoms): 805 s on 16 vCPUs (AMD EPYC).", "r²SCAN+rVV10 states of a free atom in the DFT code (1 atoms): 122 s on 8 vCPUs (AMD EPYC).", "RPBE single point of a clean slab, with the search for lower states, in the DFT code (104 atoms): 346 s on 16 vCPUs (AMD EPYC).", "RPBE states of a free atom in the DFT code (1 atoms): 24 s on 8 vCPUs (Intel Xeon).", "PBEsol single point of a clean slab, with the search for lower states, in the DFT code (104 atoms): 349 s on 16 vCPUs (AMD EPYC).", "PBEsol states of a free atom in the DFT code (1 atoms): 46 s on 8 vCPUs (Intel Xeon)."]}